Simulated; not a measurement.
{"formula": "Ag4CdSi2S7", "space_group": "Cc", "property": "spontaneous polarisation and its reversal", "method": {"name": "r²SCAN, with a search for a non-polar structure from which the Berry phase could be followed, at 0 K", "program": "The DFT code, with our own scripts for that search", "known_error": "The error of these figures isn't known, since our tests against measurement counted no such run."}, "notes": ["Of six far references that were found, DFT was given only the one that a learned potential, PET-OMat, chose after relaxing each itself. No value here is the potential's.", "References were sought only in the crystal's primitive cell. An antipolar order that needs a larger cell wasn't tried, and could lie far lower, even below the crystal.", "The search can miss a real ferroelectric, as in our tests it did NaNO₂, which reverses by turning its groups.", "The remaining notes are on the crystal's structure and ground state.", "r²SCAN puts Cu's and Ag's filled d levels too high, so such a compound's gap is typically 0.6 to 1.1 eV too narrow, and can close."], "caution": "Some of these results are doubtful; see the notes after them.", "values": {"spontaneous_polarisation_μC_per_cm2": null, "switching_barrier_upper_bound_meV_per_atom": null, "polar_well_depth_upper_bound_meV_per_atom": null, "ideal_switching_field_upper_bound_MV_per_cm": null}, "structure": {"cell": {"a": 17.219, "b": 6.712, "c": 10.566, "beta": 93.35}, "sites": [["Ag", "4a", 0, 0.1034, 0], ["Ag", "4a", 0.0675, 0.2875, 0.3618], ["Ag", "4a", 0.219, 0.3033, 0.077], ["Ag", "4a", 0.2705, 0.1688, 0.46], ["Cd", "4a", 0.426, 0.1659, 0.1719], ["Si", "4a", 0.1362, 0.1856, 0.7157], ["Si", "4a", 0.3457, 0.3276, 0.7883], ["S", "4a", 0.0475, 0.3237, 0.8185], ["S", "4a", 0.1088, 0.1121, 0.1717], ["S", "4a", 0.1591, 0.3472, 0.5535], ["S", "4a", 0.2416, 0.1769, 0.8528], ["S", "4a", 0.3173, 0.3661, 0.2633], ["S", "4a", 0.3861, 0.1952, 0.6218], ["S", "4a", 0.4312, 0.2795, 0.9381]], "relaxed_in": "r²SCAN", "starting_structure": "a guess, made by putting other elements into another crystal's structure, and relaxing or resizing it with learned potentials"}, "ground_state": {"method": "r²SCAN", "program": "dft", "energy_above_hull_meV_per_atom": 5, "magnetic_order": "none"}, "notes_on_the_results": {"notes": ["Those differ slightly, which adds to the error of any difference between the runs, and can by itself fail a check.", "This run failed a check, so its figures are only in these notes, as calculated, and aren't given as values. The non-polar structure that was found is so distant that, without a firm path to it, it says little of the polar well.", "No firm polarisation or barrier is given. The reference is a non-polar structure halfway to the reversed crystal, but it has no gap, or one under 0.15 eV, in r²SCAN (whose gaps are usually too narrow). Followed across the little gap that is left, its path gives a polarisation of 37.5 μC/cm² along [−0.08 0 −1] and a barrier of at most 480 meV per atom, which are too unsure to be given as values. Each atom is taken straight to a nearby place of its kind in the reversed copy, so routes on which a group turns far, and most on which layers slide, aren't tried.", "Relaxed with its symmetry held, the reference has space group C2/c, and came out 360 meV per atom above the crystal.", "With its own axes and origin, it has a = 16.451 Å, b = 6.715 Å, c = 9.629 Å and beta = 95.34°, with Ag at 8f (0.1443, 0.3617, 0.6549), Ag at 8f (0.1716, 0.0206, 0.2914), Cd at 4e (0, 0.4467, 0.25), Si at 4a (0, 0, 0), Si at 4c (0.25, 0.25, 0), S at 4e (0, 0.8351, 0.25), S at 8f (0.0833, 0.2199, 0.4333), S at 8f (0.1131, 0.2456, 0.0638) and S at 8f (0.2196, 0.4988, 0.3624).", "The reference lies so high that it says little of how firmly the crystal is polar, and no depth is given for the polar well.", "The search found only far references, which take a large shear, or a shift of over 1.2 Å for some atom or 0.56 Å as a root mean square. A real crystal may well not switch by so long a route.", "A path with a barrier of over 300 meV per atom doesn't show that a field could reverse the crystal."]}, "run_times": {"this_property": ["The learned potential PET-OMat, screening of polarisation-switching paths (28 atoms, 6 paths): 45 s on 4 vCPUs (Intel Xeon).", "r²SCAN relaxation, 2 runs (28 atoms): 22 s (80 k-points, 2 steps) and 52 s (24 k-points, 19 steps) on 16 vCPUs (AMD EPYC).", "r²SCAN single point (28 atoms, 200 k-points): 33 s on 16 vCPUs (AMD EPYC).", "r²SCAN single point with band energies, 4 runs (28 atoms, 100 k-points): from 21 s (bands at 11 k-points) to 56 s (bands at 136 k-points) on 16 vCPUs (AMD EPYC), summing to 2.2 min.", "r²SCAN single point with Berry-phase polarisation, 3 runs (28 atoms, 48 k-points): 90 s to 1.8 min each on 16 vCPUs (AMD EPYC), summing to 5.0 min.", "r²SCAN single point with Berry-phase polarisation, 8 runs (28 atoms, 48 k-points): 12 to 20 s each on 16 vCPUs (AMD EPYC), summing to 2.4 min.", "Together these used 3.1 vCPU-hours."]}}